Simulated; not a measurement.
{"formula": "SrAl7", "space_group": "Fm-3m", "property": "plasma frequency and Fermi velocity", "method": {"name": "r²SCAN", "program": "The DFT code and BoltzTraP2 26.3.1", "known_error": "In our tests on 28 metals, its plasma frequencies missed the measured ones by 13% in the median and were mostly too high, most of all in the magnets Fe and FeSn, at 1.7 and 2.6 times the measured."}, "notes": ["BoltzTraP2 interpolated the bands from 328 irreducible k-points. The sums over the Fermi surface are at 300 K, without spin–orbit coupling. The plasma frequency is Drude's, unscreened. All electrons are taken to have one mean free path λ, which isn't calculated. Correlations that make electrons heavier are left out."], "values": {"plasma_frequency_eV": 6.89, "rms_fermi_velocity_1e5_m_per_s": 10.8, "resistivity_times_mean_free_path_1e-16_ohm_m2": 12.3}, "structure": {"cell": {"a": 8.481}, "sites": [["Sr", "4a", 0, 0, 0], ["Al", "4b", 0.5, 0.5, 0.5], ["Al", "24d", 0, 0.25, 0.25]], "relaxed_in": "r²SCAN", "starting_structure": "a guess, made by putting other elements into a known structure and scaling its cell"}, "ground_state": {"method": "r²SCAN", "program": "dft", "energy_above_hull_meV_per_atom": 321, "magnetic_order": "none"}, "notes_on_the_results": {"notes": ["On their own k-mesh, these sums have 0.30 states per eV and atom at the Fermi level."]}, "run_times": {"this_property": ["r²SCAN single point with band energies, 3 runs (8 atoms, 7×7×7 k-mesh): from 5 s (bands at 56 k-points) to 10 s (bands at 145 k-points) on 4 vCPUs (AMD EPYC), summing to 21 s.", "r²SCAN single point with band energies, 4 runs (8 atoms, 7×7×7 k-mesh): from 3 s (bands at 320 k-points) to 8 s (bands at 328 k-points) on 16 vCPUs (AMD EPYC), summing to 24 s.", "BoltzTraP2, band interpolation and Boltzmann transport, 4 runs (8 atoms): from 11 s (5 bands, 56 irreducible k-points) to 17 s (6 bands, 145 irreducible k-points) on 4 vCPUs, summing to 59 s.", "Together these used 12 vCPU-minutes."]}}